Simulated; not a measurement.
{"property": "local vibrational modes of a defect", "host": "4H-SiC", "formula": "SiC", "defect": "B on a site of Si paired with C on a site of Si", "symbol": "B_Si–C_Si", "charge": "+1", "space_group_of_the_host": "P6_3mc", "series": ["Local modes of C on a site of Si paired with another defect, in 4H-SiC", "Local modes of B_Si–C_Si in 4H-SiC, by charge", "Local modes of B_Si–C_Si(+1) across hosts"], "method": "Every value is calculated by DFT, and not measured, in the plane-wave PAW program VASP 6.6.1, and is in the meta-GGA r²SCAN unless it's under another method's name. The cell has 96 sites, on the lattice of r²SCAN in our DFT code, with one mean-value k-point, a cutoff of 500 eV and the PAW files B_GW, C_GW_new and Si. Its charge has a uniform background, and its forces no correction for that. Each run began with a rough one in PBEsol, from neutral atoms, whose mismatch in charge can set off a BRMIX warning there. The form and spin that it starts from were the lowest at this charge in HSE06, in a search of many sites, shapes and spins in our DFT code, on an earlier build, in which this charge is stable for some Fermi levels. That leaves out states whose carrier spreads into the host's bands. Such a search misses a lower form in about 4% of cases. r²SCAN relaxed that start, and moved each light atom (C#1 and B#2) by ±0.02 Å along three axes. The other force constants began as the perfect supercell's in r²SCAN, with guessed springs for new bonds. Those that a local mode needs were then calculated, by further moves along it, until at least 95% of it lay along calculated moves. That analysis is by our own code. To compare methods, the screened hybrid HSE06 and the GGAs PBEsol and RPBE were each set to relax the defect in that cell, and to move it there along the highest of those modes, up to three (only the highest of a degenerate set), allowing for a small change in their shape. All keep that one lattice. Each method's own would change its values. There is no dispersion term, spin–orbit coupling, temperature or zero-point expansion of the lattice.", "lab_check": "For modes of heavier atoms, r²SCAN passed a check against 45 measured lines in semiconductors, with none in an oxide. It found no mode for one. Its harmonic values of the rest were 2.0% off on average and 9% at worst, and its changes between defects in one host were 8% off, with the right sign in 269 of the 270 that were over 3%. HSE06 was about 2% off, and PBEsol and RPBE 3 to 4% too low. Over both H and heavier atoms, 45 isotope shifts were 4.6% off. Most of the measured lines were read in abstracts, reviews and tables, and no mode in a gap of the host's bands was among them.", "known_error": "In 95 defects in oxides, nitrides and other crystals with wide gaps, a cell of about twice this size changed local modes by 0.5% on average and 2.6% at most, but for one that relaxed otherwise. A 2×2×2 k-mesh changed those of about 120 defects by 0.2% on average and 3% at most. Harder PAW files at 950 eV changed 115 defects' modes by 0.5% on average and 7% at most. Moving every atom changed three defects' by at most 0.2%. A mode near a band's edge can count as local in one cell and not in another, and one can be missed if it's weakly localised, above all in a gap, or if it lies mostly on a displaced neighbour. Under 1,000 cm⁻¹ HSE06's values, which come from its forces, are now and then rough. ", "definitions": "A local mode here lies outside the perfect crystal's phonon bands (over 1% above their top, or in a gap and 2.5% clear of them), and has at least 30% of its kinetic energy on the light atoms and their neighbours. The defect's other atoms may have modes of their own, which are given apart, and only where they were calculated and lie over 2% above the bands. The point group is that of the atoms within about 3 Å of the defect, to 0.05 Å. Modes that it makes degenerate are given as one, at their mean, since the cell's shape and its k-points can split them, and can lower the point group too. Wavenumbers are harmonic unless they're called anharmonic, and are for each element's commonest isotope. Whether a mode shows in infrared absorption or Raman scattering isn't calculated. A light atom's force constants and own wavenumbers are with every other atom held, along its three principal axes, and aren't lines of a spectrum. Its quartiles are those of the wavenumbers among which its kinetic energy along that axis is shared once all atoms move. Inside the host's bands these are rough, since they rest mostly on the perfect crystal's force constants, and are no sharp lines. A small v is a vacancy.", "notes": ["In the search this charge was not stable in r²SCAN, so it may not occur in equilibrium.", "In the search r²SCAN preferred a somewhat different structure, so in r²SCAN this one may be metastable.", "As r²SCAN relaxed it, a distance about the light atoms changed by 0.45 Å, so this may not be the searched form.", "It may have further local modes, whose calculation didn't settle.", "HSE06 has no value for a mode that may mix strongly with others in that method, or that it found unstable.", "PBEsol has no value for a mode that may mix strongly with others in that method, or that it found unstable."], "structure_in_r²SCAN": {"shape": "One C lies on a 4-fold site of Si, with 4 C at 1.50 to 1.85 Å. One B lies 0.44 Å from a 4-fold site of Si, with 3 C at 1.63 to 1.64 Å. Those two atoms are 3.39 Å apart.", "point_group": "C1", "atoms_Å": {"C#1": "0.000 0.000 0.000", "B#2": "1.584 2.999 0.093", "C#3": "1.302 0.357 -0.664", "C#4": "-1.332 0.707 -0.605", "C#5": "0.177 3.430 -0.616", "C#6": "2.989 3.437 -0.618", "C#7": "0.026 -0.073 1.638", "C#8": "1.580 2.609 1.687", "C#9": "0.070 -1.726 -0.667"}, "largest_force_left_eV/Å": 0.01}, "electrons_in_r²SCAN": {"net_spin_μB": 0, "least_gap_within_one_spin_at_the_k_point_eV": 0.84, "energies_of_other_net_spins_above_it_unrelaxed_eV": {"2 μB": 0.73}}, "top_of_the_host's_phonon_bands_in_r²SCAN": "956 cm⁻¹, from the force constants of a perfect cell of 160 sites. Those lack the long-range field of the longest longitudinal optical waves, which may lie higher, or in a gap. Without that field a gap among the optical bands can also close, and a mode in it then isn't listed.", "local_modes": [{"r²SCAN_wavenumber_cm⁻¹": 1047, "degeneracy": 1, "lies": "9% above the host's phonon bands", "motion": "It mainly stretches C#3–C#1.", "shares_of_its_kinetic_energy": {"C#1": 0.52, "C#3": 0.4, "C#7": 0.02}, "moves_for_a_longest_of_1": {"C#1": "-0.88 -0.07 0.47", "C#3": "0.78 0.09 -0.39", "C#4": "0.10 0.03 -0.15", "C#7": "0.20 -0.02 0.01", "C#9": "0.07 -0.07 -0.07"}, "changes_of_bonds_with_those_moves": {"C#1–C#3": 1.85, "C#1–C#4": -0.53, "C#1–C#7": -0.44, "C#1–C#9": 0.23}, "direction_of_C#1's_move": "62° from the c axis", "isotopes_in_r²SCAN": [{"change": "¹³C in place of ¹²C at C#1", "wavenumber_cm⁻¹": 1026, "shift_cm⁻¹": -20.7}, {"change": "¹³C in place of ¹²C at C#3", "wavenumber_cm⁻¹": 1031, "shift_cm⁻¹": -15.6}], "by_method_cm⁻¹": {"r²SCAN": 1047, "HSE06": 1159, "PBEsol": 1008, "RPBE": 1005}, "methods'_range_as_%_of_their_mean": 14.6}, {"r²SCAN_wavenumber_cm⁻¹": 709, "degeneracy": 1, "lies": "in the gap between the host's phonon bands, from 627 to 740 cm⁻¹", "motion": "It's mostly a motion of other atoms, with under a tenth of its kinetic energy on C#1 and B#2.", "shares_of_its_kinetic_energy": {"C#7": 0.28, "C#4": 0.2, "C#3": 0.05, "C#1": 0.03, "C#9": 0.03, "C#8": 0.02}, "moves_for_a_longest_of_1": {"C#1": "-0.12 0.20 -0.25", "B#2": "-0.01 0.01 0.09", "C#3": "-0.16 0.02 -0.37", "C#4": "0.20 -0.81 -0.18", "C#5": "-0.01 0.14 0.01", "C#6": "0.03 -0.01 0.07", "C#7": "0.03 0.74 0.67", "C#8": "-0.02 -0.23 -0.15", "C#9": "-0.10 0.00 0.32"}, "changes_of_bonds_with_those_moves": {"C#1–C#4": -0.73, "C#1–C#7": 0.89, "B#2–C#8": -0.18}, "isotopes_in_r²SCAN": [{"change": "¹³C in place of ¹²C at C#1", "wavenumber_cm⁻¹": 708, "shift_cm⁻¹": -1.0}], "by_method_cm⁻¹": {"r²SCAN": 709, "RPBE": 705}, "methods'_range_as_%_of_their_mean": 0.6}, {"r²SCAN_wavenumber_cm⁻¹": 683, "degeneracy": 1, "lies": "in the gap between the host's phonon bands, from 627 to 740 cm⁻¹", "motion": "It's mostly a motion of other atoms, with under a tenth of its kinetic energy on C#1 and B#2.", "shares_of_its_kinetic_energy": {"C#9": 0.36, "C#4": 0.11, "C#5": 0.07, "C#7": 0.06, "C#6": 0.04, "C#3": 0.03}, "moves_for_a_longest_of_1": {"C#1": "0.10 0.13 -0.03", "B#2": "-0.18 -0.04 -0.04", "C#3": "0.16 -0.21 -0.07", "C#4": "0.00 0.56 -0.08", "C#5": "-0.06 -0.44 -0.10", "C#6": "-0.03 0.34 0.07", "C#7": "0.13 0.32 0.24", "C#8": "-0.09 0.07 0.05", "C#9": "-0.82 0.11 0.57"}, "changes_of_bonds_with_those_moves": {"C#1–C#4": 0.28, "C#1–C#7": 0.26, "C#1–C#9": -0.23, "B#2–C#5": -0.18, "B#2–C#6": 0.18}, "isotopes_in_r²SCAN": [{"change": "¹³C in place of ¹²C at C#9", "wavenumber_cm⁻¹": 669, "shift_cm⁻¹": -13.6}], "by_method_cm⁻¹": {"r²SCAN": 683, "PBEsol": 667, "RPBE": 675}, "methods'_range_as_%_of_their_mean": 2.3}, {"r²SCAN_wavenumber_cm⁻¹": 682, "degeneracy": 1, "lies": "in the gap between the host's phonon bands, from 627 to 740 cm⁻¹", "motion": "It's mostly a motion of other atoms, with under a tenth of its kinetic energy on C#1 and B#2.", "shares_of_its_kinetic_energy": {"C#8": 0.33, "C#6": 0.21, "B#2": 0.07, "C#5": 0.04}, "moves_for_a_longest_of_1": {"B#2": "0.14 0.20 -0.42", "C#3": "-0.04 -0.01 -0.06", "C#4": "-0.06 -0.02 0.08", "C#5": "0.15 -0.11 -0.30", "C#6": "-0.04 -0.68 -0.41", "C#7": "0.17 0.09 0.07", "C#8": "0.01 0.94 0.33", "C#9": "-0.07 0.01 0.06"}, "changes_of_bonds_with_those_moves": {"B#2–C#5": -0.15, "B#2–C#6": -0.4, "B#2–C#8": 0.56}, "isotopes_in_r²SCAN": [{"change": "¹⁰B in place of ¹¹B at B#2", "wavenumber_cm⁻¹": 685, "shift_cm⁻¹": 2.3}]}, {"r²SCAN_wavenumber_cm⁻¹": 676, "degeneracy": 1, "lies": "in the gap between the host's phonon bands, from 627 to 740 cm⁻¹", "motion": "It's mostly a motion of other atoms, with under a tenth of its kinetic energy on C#1 and B#2.", "shares_of_its_kinetic_energy": {"C#5": 0.31, "C#6": 0.16, "C#9": 0.06, "C#4": 0.06, "B#2": 0.06, "C#8": 0.05}, "moves_for_a_longest_of_1": {"B#2": "0.42 -0.11 0.15", "C#3": "0.05 -0.08 0.04", "C#4": "0.09 0.43 -0.08", "C#5": "0.00 0.91 0.40", "C#6": "0.12 -0.70 -0.14", "C#7": "-0.06 0.05 0.04", "C#8": "0.25 -0.32 -0.08", "C#9": "-0.42 0.01 0.19"}, "changes_of_bonds_with_those_moves": {"C#1–C#4": 0.13, "B#2–C#5": 0.52, "B#2–C#6": -0.29, "B#2–C#8": -0.17}, "isotopes_in_r²SCAN": [{"change": "¹⁰B in place of ¹¹B at B#2", "wavenumber_cm⁻¹": 678, "shift_cm⁻¹": 1.8}]}], "light_atoms_in_r²SCAN": [{"atom": "C#1", "neighbours_Å": {"C#3": 1.504, "C#4": 1.625, "C#7": 1.64, "C#9": 1.852}, "principal_axes": [{"axis": "-0.88 -0.12 0.47", "force_constant_eV/Å²": 31.7, "own_wavenumber_cm⁻¹": 848, "quartiles_cm⁻¹": [570, 1050, 1050]}, {"axis": "-0.48 0.30 -0.82", "force_constant_eV/Å²": 22.8, "own_wavenumber_cm⁻¹": 719, "quartiles_cm⁻¹": [580, 730, 870]}, {"axis": "0.04 0.95 0.32", "force_constant_eV/Å²": 9.59, "own_wavenumber_cm⁻¹": 466, "quartiles_cm⁻¹": [260, 430, 520]}]}, {"atom": "B#2", "neighbours_Å": {"C#5": 1.633, "C#6": 1.634, "C#8": 1.641}, "principal_axes": [{"axis": "-1.00 0.06 -0.07", "force_constant_eV/Å²": 23.1, "own_wavenumber_cm⁻¹": 756, "quartiles_cm⁻¹": [560, 810, 950]}, {"axis": "-0.08 -0.32 0.94", "force_constant_eV/Å²": 22.7, "own_wavenumber_cm⁻¹": 749, "quartiles_cm⁻¹": [550, 780, 940]}, {"axis": "0.03 0.95 0.32", "force_constant_eV/Å²": 14.2, "own_wavenumber_cm⁻¹": 592, "quartiles_cm⁻¹": [530, 570, 610]}]}], "bonds_by_method_Å": {"C#1–C#3": {"r²SCAN": 1.504, "HSE06": 1.479, "PBEsol": 1.524, "RPBE": 1.526}, "mean from B#2 to C#5, C#6 and C#8": {"r²SCAN": 1.636, "HSE06": 1.63, "PBEsol": 1.632, "RPBE": 1.634}}, "host_crystal": {"primitive_cell_Å": ["3.0779 0.0000 0.0000", "-1.5390 2.6655 0.0000", "0.0000 0.0000 10.0772"], "supercell_matrices": {"96 sites": [[4, 2, 0], [-2, 2, 0], [1, 2, 1]]}}, "run_times": ["r²SCAN relaxation, force constants and local modes, in VASP, in the small cell (96 atoms): 5,854 s on 16 vCPUs (AMD EPYC).", "HSE06 relaxation and displacements, in VASP, in the small cell (96 atoms): 1,834 s on 32 vCPUs (AMD EPYC).", "PBEsol relaxation and displacements, in VASP, in the small cell (96 atoms): 370 s on 16 vCPUs (AMD EPYC).", "RPBE relaxation and displacements, in VASP, in the small cell (96 atoms): 316 s on 16 vCPUs (AMD EPYC).", "r²SCAN single point at another spin, in VASP, in the small cell (96 atoms): 94 s on 16 vCPUs (AMD EPYC)."]}